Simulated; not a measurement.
{"formula": "Hf4Ru3Rh", "space_group": "I4/mmm", "property": "Bader charges", "method": {"name": "r²SCAN, with Bader's analysis of the density", "program": "our DFT code", "known_error": "In our tests on over 100 crystals, our DFT code's and VASP's mean charges of an element differed by 0.01 e in the median, and by about 0.3 e at most, in perchlorates, where our DFT code's match a calculation with all the electrons."}, "notes": ["A Bader charge is not an oxidation state: in a salt it's usually smaller, and in an alloy it also counts how the atoms share the space.", "Our own script averages the atoms' charges, and gives any maximum of the density on a bond between two like atoms of a non-metal or metalloid to those atoms.", "Electrons between the atoms, as in an electride, count as an atom's unless the density has a maximum there.", "The values leave out spin–orbit coupling."], "values": {"mean_charges_e": {"Hf": 1.58, "Ru": -1.58, "Rh": -1.57}, "mean_basin_volumes_Å3": {"Hf": 12.9, "Ru": 21.0, "Rh": 20.6}}, "structure": {"cell": {"a": 4.581, "c": 12.91}, "sites": [["Hf", "8g", 0, 0.5, 0.1254], ["Ru", "2a", 0, 0, 0], ["Ru", "4e", 0, 0, 0.2502], ["Rh", "2b", 0, 0, 0.5]], "relaxed_in": "r²SCAN", "starting_structure": "a guess, made by putting other elements into another crystal's structure, and relaxing or resizing it with learned potentials"}, "ground_state": {"method": "r²SCAN", "program": "our DFT code", "energy_above_hull_meV_per_atom": 27, "magnetic_order": "none"}, "run_times": {"this_property": ["Our DFT code, r²SCAN single point with Bader charges (8 atoms, 800 k-points): 26 s on 4 vCPUs (AMD EPYC)."]}}